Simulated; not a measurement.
{"title": "Cl dissolved in Mo₃Si, between its sites and at its vacancies", "series": ["Cl in silicides, at vacancies", "Cl in silicides, between the sites", "Light impurities in Mo₃Si, at Mo vacancies", "Light impurities in Mo₃Si, at Si vacancies", "Light impurities in Mo₃Si, between the sites"], "method": "Plane-wave PAW DFT in VASP 6.6.1, in a neutral periodic cell of the ideal crystal, of fixed size, with no spin–orbit coupling. The supercells have no spin, though PBEsol tested the guest's main structures for a moment. The learned potentials PET-MAD-S 1.6 and PET-OMat-S 1.0 proposed structures and shaped the optimiser's steps, and give none of the values. r²SCAN relaxed them with quicker settings: a coarse 2×2×2 k-mesh, a smearing of 0.2 eV, a cutoff of 400 eV, and softer PAW datasets, some with fewer semicore shells. Those also gave the guest's force constants, by central differences with the host held still. Its final energies are single points at 500 eV, with the recommended or harder datasets, on a 4×4×4 mesh in the coarse mesh's density (Harris's energy), extrapolated from a smearing of 0.1 eV to none. For those each structure was given any symmetry that it had within 0.1 Å, and stretched to those datasets' lattice, which was relaxed at 800 eV. r²SCAN+rVV10, PBEsol and RPBE gave single points at those structures on the coarse mesh, stretched to each one's own lattice (for r²SCAN+rVV10 only to first order, by the pressure), and take r²SCAN's correction for the mesh and its force constants. Each relaxed its own gases and elements.", "search": "Each potential relaxed the guest from starts all over the crystal and within 2.8 Å of each vacancy, and shook the lowest forms. Forms with a neighbour of another element in the vacancy, and the guest at that neighbour's site, were also sought. r²SCAN screened the unlike low ones by single points, and relaxed the likeliest. A lower form can be missed, and the guest meets no other defect or guest. Twenty random cases were searched again, harder and from another seed but with the same potentials. They gave no lower interstitial, and one trap that was 0.04 eV lower. ", "definitions": "A solution energy is that of putting one guest atom in the crystal, in the lowest form found, and is positive where that costs energy. It's static unless it has the zero-point energies, of the guest and the gas alone. At a vacancy the guest may take the empty site or lie beside it, and the removed atom joins its own pure element (body-centred cubic Mo; diamond-cubic Si), so those energies are lower in a crystal that is poor in that element, and the sites are not for one equilibrium. A binding energy is that gained when an interstitial guest meets a vacancy that is already there. A solubility is the guests per host atom in equilibrium with 1 bar of each named gas, for an ideal gas and guests that don't meet. Above about −2 it only says how far the guest's activity must fall for the solution to be dilute, and any compound that the guest forms with the host would cap it. Values at a temperature count the guest's own harmonic vibrations and its equivalent places, but not the host's vibrations, expansion, melting or changes of phase, which can be worth a decade or two. A relaxation volume is the defect's swelling of the crystal at a fixed shape: the rise in the cell's pressure times its volume, over the bulk modulus for an even scaling of the perfect crystal. A free crystal's can differ much where the crystal is anisotropic or its atoms shift under pressure, and a small one even in sign. The strain energy is roughly what the even swelling would release, and hasn't been taken off.", "known_errors": "We found no sound measurement for this sort of guest and host, so these values are unchecked. In tests, a still finer mesh moved solution and binding energies by up to 0.07 eV (6%) in eight cases, harder datasets at 600 eV by up to 0.04 eV (1%) in six, and a self-consistent density moved five solution energies by up to 0.03 eV (1%). Seventeen metals' vacancies were within 3% of a second program's. The fine mesh's own correction can be 0.6 eV (20 to 60%), so the other methods, which borrow it, aren't wholly independent. The cell's size wasn't tested. Relaxation volumes come from the coarse mesh, and were up to 12% off for five interstitials, and probably about 20% for copper's vacancy, though one doubtful test gave 50%.", "host": {"name": "Mo₃Si", "structure": "Cr₃Si type (A15)", "space_group": "Pm-3n (223)", "r²SCAN lattice constants, Å": [4.89, 4.89, 4.89], "r²SCAN bulk modulus, under a uniform stretch with no relaxation, GPa": 265, "supercell": "128 sites, about 14 Å or more from their images", "formation energy, eV per atom": {"r²SCAN": -0.33, "r²SCAN+rVV10": -0.34, "PBEsol": -0.37, "RPBE": -0.31}, "r²SCAN mean Bader charges, e": {"Mo": 0.2, "Si": -0.61}}, "forms": {"as an interstitial": {"solution energy, eV": {"from Cl₂ gas": {"static": {"r²SCAN": 7.63, "r²SCAN+rVV10": 7.51, "PBEsol": 7.16, "RPBE": 7.55}, "with zero-point energies": {"r²SCAN": 7.69, "r²SCAN+rVV10": 7.57, "PBEsol": 7.21, "RPBE": 7.6}}, "from HCl, leaving H₂": {"static": {"r²SCAN": 8.61, "r²SCAN+rVV10": 8.48, "PBEsol": 8.1, "RPBE": 8.45}, "with zero-point energies": {"r²SCAN": 8.63, "r²SCAN+rVV10": 8.5, "PBEsol": 8.12, "RPBE": 8.48}}}, "agreement": "r²SCAN, r²SCAN+rVV10, PBEsol and RPBE put the static solution energy from Cl₂ gas from 7.16 to 7.63 eV, a spread of 6% of r²SCAN's value.", "log₁₀ of the solubility in this form": {"under Cl₂": {"100 °C": {"r²SCAN": -108.3, "r²SCAN+rVV10": -106.7, "PBEsol": -101.9, "RPBE": -107.1}, "400 °C": {"r²SCAN": -62.0, "r²SCAN+rVV10": -61.1, "PBEsol": -58.5, "RPBE": -61.4}, "800 °C": {"r²SCAN": -40.5, "r²SCAN+rVV10": -39.9, "PBEsol": -38.3, "RPBE": -40.1}}, "under HCl and H₂": {"100 °C": {"r²SCAN": -121.6, "r²SCAN+rVV10": -119.9, "PBEsol": -114.7, "RPBE": -119.6}, "400 °C": {"r²SCAN": -69.6, "r²SCAN+rVV10": -68.7, "PBEsol": -65.8, "RPBE": -68.5}, "800 °C": {"r²SCAN": -45.4, "r²SCAN+rVV10": -44.8, "PBEsol": -43.0, "RPBE": -44.7}}}, "r²SCAN's lowest form": {"form": "The guest lies 1.39 Å from the nearest site, which is one of Si.", "guest's nearest atoms' distances, Å": {"Si": [2.03], "Mo": [2.24, 2.24, 2.24]}, "guest's Bader charge, e": -1.12, "guest's Bader volume, Å³": 13.5, "quanta of the guest's vibrations, meV": [46, 46, 51], "relaxation volume, Å³": 20.6, "strain energy of the fixed cell, eV": 0.19, "atoms around the guest (x y z from it, Å)": "Si -1.17 -1.17 1.17; Mo -0.98 0.44 -1.96; Mo 0.44 1.96 0.98; Mo 1.96 -0.98 -0.44; Mo 1.70 -0.82 2.05; Mo -2.05 1.70 0.82; Mo -0.82 -2.05 -1.70; Si 1.69 1.69 -1.69; Mo 2.87 1.65 0.80; Mo -0.80 2.87 -1.65; Mo 1.65 -0.80 -2.87; Mo -3.29 -0.82 -0.45; Mo -0.82 0.45 3.29; Mo 0.45 -3.29 0.82"}, "other low forms": [{"static energy over that form, eV": {"r²SCAN": 0.06, "r²SCAN+rVV10": 0.07, "PBEsol": 0.08, "RPBE": 0.07}, "in r²SCAN": {"form": "The guest lies 1.39 Å from the nearest site, which is one of Si.", "guest's nearest atoms' distances, Å": {"Si": [2.03], "Mo": [2.17, 2.24, 2.24]}, "guest's Bader charge, e": -1.14, "guest's Bader volume, Å³": 13.5, "quanta of the guest's vibrations, meV": [33, 51, 61], "relaxation volume, Å³": 21.1, "strain energy of the fixed cell, eV": 0.2, "atoms around the guest (x y z from it, Å)": "Si 1.22 0.00 1.63; Mo -2.17 0.00 -0.06; Mo 0.97 1.33 -1.53; Mo 0.97 -1.33 -1.53; Mo -0.43 -2.50 1.15; Mo -0.43 2.50 1.15; Mo -1.72 0.00 2.40; Mo -1.62 0.00 -2.53; Si -1.66 -2.46 -1.33; Si -1.66 2.46 -1.33; Mo 3.32 0.00 -0.10; Mo 2.05 2.46 1.13; Mo 2.05 -2.46 1.13"}}]}, "at the Mo vacancy": {"lone vacancy's formation energy, eV": {"r²SCAN": 2.24, "r²SCAN+rVV10": 2.35, "PBEsol": 2.36, "RPBE": 2.07}, "solution energy, with the making of the vacancy, eV": {"from Cl₂ gas": {"static": {"r²SCAN": 4.05, "r²SCAN+rVV10": 3.89, "PBEsol": 3.61, "RPBE": 4.14}, "with zero-point energies": {"r²SCAN": 4.08, "r²SCAN+rVV10": 3.92, "PBEsol": 3.64, "RPBE": 4.17}}, "from HCl, leaving H₂": {"static": {"r²SCAN": 5.02, "r²SCAN+rVV10": 4.86, "PBEsol": 4.54, "RPBE": 5.05}, "with zero-point energies": {"r²SCAN": 5.02, "r²SCAN+rVV10": 4.86, "PBEsol": 4.54, "RPBE": 5.05}}}, "binding energy, eV": {"static": {"r²SCAN": 5.83, "r²SCAN+rVV10": 5.97, "PBEsol": 5.91, "RPBE": 5.48}, "with zero-point energies": {"r²SCAN": 5.85, "r²SCAN+rVV10": 5.99, "PBEsol": 5.94, "RPBE": 5.5}}, "agreement": "r²SCAN, r²SCAN+rVV10, PBEsol and RPBE put the static binding energy from 5.48 to 5.97 eV, a spread of 8% of r²SCAN's value.", "log₁₀ of the vacancies per host atom that would trap half of the guests": {"100 °C": {"r²SCAN": -79.6, "r²SCAN+rVV10": -81.5, "PBEsol": -80.8, "RPBE": -74.8}, "400 °C": {"r²SCAN": -44.3, "r²SCAN+rVV10": -45.4, "PBEsol": -45.0, "RPBE": -41.7}, "800 °C": {"r²SCAN": -28.0, "r²SCAN+rVV10": -28.7, "PBEsol": -28.4, "RPBE": -26.4}}, "in r²SCAN": {"form": "The guest lies 0.71 Å from the nearest site, which is one of Mo. Site with no atom of its own within 0.7 Å: Mo (0.7 Å from the guest).", "guest's nearest atoms' distances, Å": {"Mo": [2.37, 2.46, 2.46, 2.48, 2.9, 2.9], "Si": [2.5, 2.87, 2.87]}, "guest's Bader charge, e": -0.8, "guest's Bader volume, Å³": 14.5, "quanta of the guest's vibrations, meV": [22, 36, 38], "relaxation volume, Å³": 3.2, "strain energy of the fixed cell, eV": 0.0, "atoms around the guest (x y z from it, Å)": "Mo -2.25 0.75 0.00; Mo -1.15 -1.78 -1.25; Mo -1.15 -1.78 1.25; Mo 2.38 0.70 0.00; Si 1.52 -1.99 0.00; Si -1.14 0.76 -2.53; Si -1.14 0.76 2.53; Mo 1.36 -0.51 2.51; Mo 1.36 -0.51 -2.51; Si 1.27 3.08 0.00; Mo 1.32 1.93 2.50; Mo 1.32 1.93 -2.50"}}, "at the Si vacancy": {"lone vacancy's formation energy, eV": {"r²SCAN": 3.72, "r²SCAN+rVV10": 3.86, "PBEsol": 3.92, "RPBE": 3.5}, "solution energy, with the making of the vacancy, eV": {"from Cl₂ gas": {"static": {"r²SCAN": 5.13, "r²SCAN+rVV10": 5.0, "PBEsol": 4.83, "RPBE": 5.21}, "with zero-point energies": {"r²SCAN": 5.14, "r²SCAN+rVV10": 5.02, "PBEsol": 4.84, "RPBE": 5.22}}, "from HCl, leaving H₂": {"static": {"r²SCAN": 6.11, "r²SCAN+rVV10": 5.97, "PBEsol": 5.77, "RPBE": 6.11}, "with zero-point energies": {"r²SCAN": 6.09, "r²SCAN+rVV10": 5.95, "PBEsol": 5.75, "RPBE": 6.1}}}, "binding energy, eV": {"static": {"r²SCAN": 6.22, "r²SCAN+rVV10": 6.37, "PBEsol": 6.24, "RPBE": 5.84}, "with zero-point energies": {"r²SCAN": 6.26, "r²SCAN+rVV10": 6.41, "PBEsol": 6.29, "RPBE": 5.89}}, "agreement": "r²SCAN, r²SCAN+rVV10, PBEsol and RPBE put the static binding energy from 5.84 to 6.37 eV, a spread of 9% of r²SCAN's value.", "log₁₀ of the vacancies per host atom that would trap half of the guests": {"100 °C": {"r²SCAN": -85.9, "r²SCAN+rVV10": -87.9, "PBEsol": -86.3, "RPBE": -80.8}, "400 °C": {"r²SCAN": -48.3, "r²SCAN+rVV10": -49.4, "PBEsol": -48.5, "RPBE": -45.5}, "800 °C": {"r²SCAN": -30.8, "r²SCAN+rVV10": -31.5, "PBEsol": -31.0, "RPBE": -29.1}}, "in r²SCAN": {"form": "The guest is on a site of Si, 0.44 Å from its centre.", "guest's nearest atoms' distances, Å": {"Mo": [2.49, 2.49, 2.49, 2.7, 2.7, 2.7, 2.93, 2.93, 2.93, 3.11, 3.11, 3.11]}, "guest's Bader charge, e": -0.81, "guest's Bader volume, Å³": 14.7, "quanta of the guest's vibrations, meV": [15, 15, 26], "relaxation volume, Å³": 4.5, "strain energy of the fixed cell, eV": 0.01, "atoms around the guest (x y z from it, Å)": "Mo -0.25 -2.27 -0.99; Mo 0.99 0.25 -2.27; Mo 2.27 -0.99 0.25; Mo -0.25 -2.23 1.50; Mo 2.23 1.50 0.25; Mo -1.50 0.25 -2.23; Mo 0.97 0.26 2.75; Mo -2.75 -0.97 0.26; Mo -0.26 2.75 -0.97; Mo -2.73 1.48 0.26; Mo -1.48 0.26 2.73; Mo -0.26 2.73 1.48"}}}, "run_times": ["a perfect crystal, relaxed in r²SCAN in VASP, 4 runs (1 to 8 atoms): 74 to 553 s each on 32 vCPUs (AMD EPYC, Intel Xeon).", "a perfect crystal, relaxed in PBEsol in VASP, 3 runs (1 to 8 atoms): 35 to 186 s each on 32 vCPUs (AMD EPYC).", "a perfect crystal, relaxed in RPBE in VASP, 3 runs (1 to 8 atoms): 33 to 226 s each on 32 vCPUs (AMD EPYC, Intel Xeon).", "a perfect crystal, relaxed in r²SCAN+rVV10 in VASP, 3 runs (1 to 8 atoms): 50 to 246 s each on 32 vCPUs (AMD EPYC).", "a reference gas, relaxed in r²SCAN in VASP, with its vibrations, 3 runs (2 atoms): 197 to 272 s each on 16 vCPUs (AMD EPYC).", "a reference gas, relaxed in PBEsol in VASP, with its vibrations, 3 runs (2 atoms): 118 to 195 s each on 16 vCPUs (AMD EPYC).", "a reference gas, relaxed in RPBE in VASP, with its vibrations, 3 runs (2 atoms): 90 to 118 s each on 16 vCPUs (AMD EPYC).", "a reference gas, relaxed in r²SCAN+rVV10 in VASP, with its vibrations, 3 runs (2 atoms): 550 to 918 s each on 16 vCPUs (AMD EPYC).", "single points in r²SCAN and r²SCAN+rVV10 in VASP, with Bader charges by critic2, and r²SCAN's levels on the fine mesh, 9 runs (127 to 129 atoms): 4,302 to 9,549 s each on 32 vCPUs (AMD EPYC, Intel Xeon).", "a PBEsol single point in VASP, on the coarse mesh, 9 runs (127 to 129 atoms): 1,054 to 2,146 s each on 16 vCPUs (AMD EPYC, Intel Xeon).", "a RPBE single point in VASP, on the coarse mesh, 9 runs (127 to 129 atoms): 1,140 to 2,273 s each on 16 vCPUs (AMD EPYC, Intel Xeon).", "a search for forms and paths with the learned potential PET-MAD-S 1.6, which only proposes structures (129 atoms): 796 s on 8 vCPUs (AMD EPYC).", "a search for forms and paths with the learned potential PET-OMat-S 1.0, which only proposes structures (129 atoms): 671 s on 8 vCPUs (Intel Xeon).", "the choice of the next runs, with any further paths from the learned potential PET-MAD-S 1.6, 17 runs: 2 to 775 s each on 4 vCPUs (AMD EPYC, Intel Xeon).", "a r²SCAN single point in VASP, to screen a proposed structure, 35 runs (127 to 129 atoms): 929 to 2,690 s each on 16 vCPUs (AMD EPYC, Intel Xeon).", "a r²SCAN relaxation in VASP, with the guest's force constants, 7 runs (128 to 129 atoms): 2,717 to 5,174 s each on 32 vCPUs (AMD EPYC, Intel Xeon).", "a r²SCAN search for a saddle in VASP, with the guest's force constants and a descent to its ends, 9 runs (129 atoms): 3,109 to 17,788 s each on 32 vCPUs (AMD EPYC, Intel Xeon).", "a r²SCAN search for a saddle in VASP, from an elastic band, with the guest's force constants and a descent to its ends, 2 runs (129 atoms): 18,530 to 29,914 s each on 32 vCPUs (AMD EPYC).", "PBEsol single points in VASP, with and without spin, 4 runs (128 to 129 atoms): 2,331 to 3,943 s each on 16 vCPUs (AMD EPYC, Intel Xeon).", "a search for single sites' forms with the learned potential PET-MAD-S 1.6, which only proposes structures, 2 runs (127 atoms): 333 to 623 s each on 4 vCPUs (AMD EPYC).", "a search for single sites' forms with the learned potential PET-OMat-S 1.0, which only proposes structures, 2 runs (127 atoms): 167 to 230 s each on 4 vCPUs (AMD EPYC).", "a r²SCAN relaxation in VASP, 2 runs (127 atoms): 2,171 to 2,423 s each on 32 vCPUs (AMD EPYC).", "a search for the guest's forms at a vacancy with the learned potential PET-MAD-S 1.6, which only proposes structures, 4 runs (128 atoms): 260 to 365 s each on 8 vCPUs (AMD EPYC, Intel Xeon).", "a search for the guest's forms at a vacancy with the learned potential PET-OMat-S 1.0, which only proposes structures, 2 runs (128 atoms): 166 to 176 s each on 8 vCPUs (AMD EPYC)."]}